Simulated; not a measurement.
{"formula": "Fr4Ca3Cl10", "space_group": "I4/mmm", "property": "relaxed structure and formation energy", "method": {"name": "r²SCAN+rVV10", "program": "dft", "known_error": "On compounds with a large volume per atom in our tests, it missed measured formation enthalpies by 0.06 eV per atom and volumes by 1.7% on average."}, "notes": ["A learned potential took the relaxation's first steps, and DFT finished it. No distortion of lower symmetry was looked for, except any that an order of spins or orbitals brings, so the crystal may be unstable against one.", "The values with spin–orbit coupling rest on a further run, with no atom moved. All the others leave it out.", "The hull is built from a list of measured and predicted phases of these elements, in the same method. Most of those were relaxed by a learned potential and then loosely by DFT, which in a few left the potential's cell as it was.", "A label such as Fr1 counts that element's sites, in the structure's order.", "The formation energy is relative to bcc Fr (a calculated form, as the solid has never been made), fcc Ca and Cl₂ molecules.", "Our list of phases has no other structure of this formula, so none was compared.", "Nearly all the compounds of Fr from which the hull is built are copies of like elements' compounds, so a missing competing phase is likelier than usual.", "Francium has no stable isotope, so this crystal is radioactive.", "The gap of a halide in r²SCAN+rVV10 is typically 25 to 35% too narrow, by our tests."], "structure": {"cell": {"a": 5.377, "c": 38.909}, "sites": [["Fr", "4e", 0, 0, 0.2983], ["Fr", "4e", 0, 0, 0.4316], ["Ca", "2a", 0, 0, 0], ["Ca", "4e", 0, 0, 0.1393], ["Cl", "4c", 0, 0.5, 0], ["Cl", "4e", 0, 0, 0.0694], ["Cl", "4e", 0, 0, 0.2086], ["Cl", "8g", 0, 0.5, 0.1372]], "relaxed_in": "r²SCAN+rVV10", "before_relaxation": {"source": "a guess, made by putting other elements into another crystal's structure, with its cell estimated from like compounds, by learned potentials and a fit to DFT's volumes", "space_group": "I4/mmm", "cell": {"a": 5.471, "c": 39.375}, "sites": [["Fr", "4e", 0, 0, 0.2992], ["Fr", "4e", 0, 0, 0.4321], ["Ca", "2a", 0, 0, 0], ["Ca", "4e", 0, 0, 0.1397], ["Cl", "4c", 0, 0.5, 0], ["Cl", "4e", 0, 0, 0.0694], ["Cl", "4e", 0, 0, 0.209], ["Cl", "8g", 0, 0.5, 0.1372]]}}, "values": {"formation_energy_eV_per_atom": -2.623, "energy_above_hull_meV_per_atom": 2, "band_gap_eV": 5.57, "gap_is_direct": false, "least_direct_gap_eV": 5.7, "density_g_per_cm3": 4.03, "volume_Å3_per_atom": 33.09, "magnetic_order": "none", "formation_energy_with_spin_orbit_eV_per_atom": -2.622, "band_gap_with_spin_orbit_eV": 5.56, "least_direct_gap_with_spin_orbit_eV": 5.6, "dimensions_of_bonding": 3, "is_polar": false, "nearest_neighbours_Å": {"Ca–Cl": 2.69, "Fr–Cl": 3.49}, "neighbours": {"Fr1": "9 Cl (1 at 3.49, 4 at 3.68 and 4 at 3.81 Å)", "Fr2": "12 Cl (4 at 3.78, 4 at 3.79 and 4 at 3.80 Å) [FrCl₁₂ cuboctahedron]", "Ca1 and Ca2": "6 Cl at 2.69 to 2.72 Å [CaCl₆ octahedron]", "Cl1, Cl2 and Cl4": "2 Ca at 2.69 to 2.72 Å (176 to 180° apart) and 4 Fr at 3.68 to 3.80 Å", "Cl3": "1 Ca at 2.69 Å and 5 Fr (1 at 3.49 and 4 at 3.81 Å)"}, "lowest_mixture_of_other_formulas": [{"formula": "FrCaCl3", "space_group": "Pm-3m", "share_of_atoms": 0.882, "formation_energy_eV_per_atom": -2.673, "structure_is_by_analogy": true}, {"formula": "FrCl", "space_group": "Pm-3m", "share_of_atoms": 0.118, "formation_energy_eV_per_atom": -2.266, "structure_is_by_analogy": true}], "energy_above_that_mixture_meV_per_atom": 2}, "notes_on_the_results": {"notes": ["Through its 6 Cl, Ca1 shares corners with 6 Ca (Ca–Cl–Ca 180°). Through its 6 Cl, Ca2 shares corners with 5 Ca (Ca–Cl–Ca 176 to 180°). That count leaves out Fr.", "The relaxed crystal is itself among the listed phases, one built by analogy with a form of Cs₄Ca₃Cl₁₀.", "No moments survive from a start with parallel spins.", "The band gap is indirect, from the zone-boundary point k = (0.5, 0.5, 0) to Γ. The least direct gap lies at Γ. Here k is in the reciprocal axes of the conventional cell."]}, "run_times": {"relaxation_and_ground_state": ["The learned potential PET-MAD, first guess at the structure, which DFT may not use (17 atoms): 12 s on 4 vCPUs (AMD EPYC).", "r²SCAN+rVV10 single point, 3 runs (17 atoms): from 41 s (25 k-points) to 90 s (25 k-points, spin-polarised) on 4 vCPUs (Intel Xeon), summing to 3.1 min.", "r²SCAN+rVV10 relaxation (17 atoms, 25 k-points, 4 steps): 37 s on 16 vCPUs (Intel Xeon).", "r²SCAN+rVV10 single point with band energies, 2 runs (17 atoms, 25 k-points): 23 s (bands at 30 k-points) and 23 s (bands at 21 k-points) on 16 vCPUs (Intel Xeon).", "r²SCAN+rVV10+SOC single point with band energies (17 atoms, 25 k-points, bands at 10 k-points): 2.1 min on 16 vCPUs (Intel Xeon).", "Together these used 69 vCPU-minutes."]}}